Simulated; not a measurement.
{"material": "P6₃/mmc Co(0001) on R-3m RbNdSe₂(0001)", "family": "metals on semiconductors and insulators", "design": {"substrate": "RbNdSe2", "film": "Co", "fit": 1}, "method": "One abrupt interface between two stoichiometric slabs in vacuum, at 0 K, with the film strained to the substrate. Indices are on the axes of each space group's standard setting. Each crystal was relaxed beforehand in r²SCAN+rVV10 in VASP. The learned potential PET-MAD ranked its faces and endings, and with D3 chose the arrangement, and but for magnetic metals and some other magnets set the film's thinning and inner displacements and each slab's far face, which DFT holds as they are. r²SCAN+rVV10 in our DFT code (PAW, 480 eV, dipole correction) relaxed up to 6 Å on each side of the interface, and the same atoms of each slab alone, for up to three pairs of endings. The values are those of the pair with the highest work of separation less the cost of its two cuts, which is the potential's less what the bare slabs gain in DFT. Band edges are those of the unstrained bulk crystals in HSE06, plus any spin–orbit shift from r²SCAN in VASP, lined up by the atoms' potentials in each slab's middle, and followed to the interface along any field there.", "check_against_measurements": {"summary": "The barriers were compared with published measurements on 249 pairs, whatever face was measured and with a pair's two barriers related by its measured gap, and were 0.45 eV off for electrons and 0.53 for holes (root mean square), with the largest misses on wide gaps. Their differences between two substrates under one metal beat predicting none, though for electrons only narrowly without the gaps of over 5 eV, but those between two metals on one substrate didn't: they were 0.44 eV off against 0.38, though 70% of those measured at 0.2 eV or more had the right sign. The works were compared with those of 62 pairs, mostly from liquid drops on ceramics or glass and then raised by 28% (the median by which the solid metals' calculated surface energies exceed their liquids' measured surface tensions), and were 0.76 J/m² too high on average, most of all on nitrides, SiC and diamond, and their differences were worse than predicting none (1.04 against 0.54 J/m²). The dipole is unchecked. Where two metals' barriers were calculated to differ by 0.65 eV or more, the measured difference was typically a third of that, so a ranking of metals is the calculation's, and may not hold in real contacts. The 25 electron barriers that were calculated at 0.6 eV or less, with 1.5 eV or more for holes, were 0.5 eV too low on average. About a fifth of the library was added after this comparison: most of its magnets, ordered alloys and semimetals, every crystal of over 24 atoms, and those with Pr, Nd or a noble gas. Eleven electron barriers with those metals, seven of them Cr's, were then 0.77 eV off, or 0.43 without Cr on BN, which was 2.2 eV too low. Three more were stopped unfinished.", "properties": {"electron barrier": {"bar": "missed, with an error in a change of substrate of 0.63 eV, against a bar of 0.40 and 1.31 for predicting no change", "least_change_taken_as_resolved": "0.65 eV"}, "hole barrier": {"bar": "missed, with an error in a change of substrate of 0.80 eV, against a bar of 0.40 and 1.71 for predicting no change", "least_change_taken_as_resolved": "0.8 eV"}}, "failed": {"a barrier's change between two metals on one substrate": "an error of 0.44 eV, against a bar of 0.40 and 0.38 for predicting no change", "work of separation": "an error in a change of 1.04 J/m², against a bar of 0.45 and 0.54 for predicting no change"}}, "known_limit": "Against measurements of liquid metals on crystals with a gap, this method's works of separation did worse than predicting no change. They are those of ideal, clean faces, and can be many times the measured ones, above all on diamond, SiC and nitrides.", "warnings": ["The 4f electrons of Nd are held in the core, as for a trivalent atom, by pslibrary's PAW files with an added f projector that was set by agreement with VASP.", "In real RbNdSe₂, 4f levels can lie inside this gap, which may then be narrower, and neither code has them.", "Nothing tests how far the two crystals would react in time, or whether this interface could be grown. Other faces, endings or oxygen contents can give very different values."], "caution": "Some of these results are doubtful; see the notes after them.", "substrate": {"formula": "RbNdSe2", "space_group": "R-3m", "lattice_lengths_A": [4.344, 4.344, 23.773], "face": "(0001)", "cells_in_the_ending": 2, "outer_planes_before_relaxing": "Rb, Se₂ at 2.4 Å", "on_the_relaxed_bare_face": "each element's outermost atom lies at a depth of 0.0 Å for Rb, 2.0 Å for Se and 3.6 Å for Nd", "hse06_gap_eV": 2.51, "r2scan_rvv10_gap_without_spin_orbit_coupling_eV": 2.18, "spin_orbit_coupling_included": true, "bare_ionisation_energy_eV": 2.2, "bare_electron_affinity_eV": -0.31}, "film": {"formula": "Co", "space_group": "P6_3/mmc", "lattice_lengths_A": [2.466, 2.466, 4.003], "face": "(0001)", "cells_in_the_ending": 1, "outer_planes_before_relaxing": "Co, Co at 2.0 Å", "note": "The lattice lengths are the unstrained crystal's, and the bare levels the strained film's.", "bare_work_function_eV": 4.99}, "fit": "6 cells of Co(0001) on 2 of RbNdSe₂(0001), with [1-100] along [11-20], in 32.7 Å² and 60 atoms; the film is strained by +1.7% and +1.7% in the plane and −1.9% along its normal", "values": {"electron_barrier_eV": 2.45, "hole_barrier_eV": 0.06, "work_of_separation_J_per_m2": 0.35, "shortest_distance_across_A": 3.31, "interface_dipole_eV": 2.85}, "standard_errors": {"electron_barrier_eV": 0.2, "hole_barrier_eV": 0.2, "interface_dipole_eV": 0.2}, "definitions": {"electron_barrier_eV": "The substrate's conduction edge less the Fermi level.", "hole_barrier_eV": "The Fermi level less the substrate's valence edge.", "work_of_separation_J_per_m2": "The energy to part the interface into two relaxed slabs, with the film still strained.", "shortest_distance_across_A": "The shortest distance between an atom of the substrate and one of the film.", "interface_dipole_eV": "How far joining raises the film's levels against the substrate's, from where a common vacuum level puts them.", "standard_errors": "Rough allowances for tied endings, a field in a slab, charge in r²SCAN's bands or a semimetal's gap on the k-mesh. They aren't statistical, and leave out the method's own error."}, "search": ["the learned potential PET-MAD, with D3's dispersion, relaxed 32 placings, and has a work of separation of 0.53 J/m² for this one", "RbNdSe₂(0001) is made neutral by a partly filled outer plane, and ends, before relaxing and in 2 cells of its face, in Rb, Se₂ at 2.4 Å", "Co ends, before relaxing and in one cell of its face, in Co, Co at 2.0 Å", "the potential has no spin, and was given La in place of Nd and Ni in place of Co", "in the search, ferromagnetic Co kept its bulk's structure throughout"], "other_endings": [], "bonding": "shortest distance across 3.31 Å (Co–Rb, the film's atom first); contacts within 1.17 times their covalent radii and 0.7 Å of both atoms' shortest: Co–Rb 9.2 per nm² at 3.31–4.01 Å", "structure": {"cell_A": [[-2.172, 3.762, 0.0], [-6.516, -3.762, 0.0], [0.0, 0.0, 50.4]], "symbols": "Rb Se Se Nd Nd Se Se Rb Rb Se Se Nd Nd Se Se Rb Rb Se Se Nd Nd Se Se Rb Co Co Co Co Co Co Co Co Co Co Co Co Co Co Co Co Co Co Co Co Co Co Co Co Co Co Co Co Co Co Co Co Co Co Co Co", "substrate_atoms": 24, "positions_from_the_learned_potential_A": [[-4.37, -0.02, 7.0], [-6.52, -1.26, 9.06], [-2.18, -1.25, 9.03], [-2.16, 1.26, 10.68], [-4.36, -2.52, 10.71], [-4.34, -0.0, 12.35], [-8.69, -0.0, 12.35], [-4.34, 2.51, 14.7], [-6.52, -1.25, 14.7], [-6.52, 1.25, 17.06], [-2.17, 1.25, 17.06], [-8.69, -0.0, 18.67], [-4.34, -0.0, 18.67], [-4.34, 2.51, 20.28], [-6.52, -1.25, 20.28], [-2.17, 1.25, 22.63], [-6.52, 1.25, 22.63], [-4.37, 0.0, 24.89], [-6.51, -3.75, 24.89], [-6.54, -1.26, 26.61], [-2.16, -1.24, 26.56], [-2.18, 1.26, 28.15], [-4.35, -2.49, 28.18], [-4.36, 0.02, 30.38], [-3.91, -1.32, 43.4], [-4.64, -2.57, 41.44], [-3.91, -1.32, 39.48], [-4.64, -2.57, 37.51], [-3.91, -1.32, 35.55], [-4.64, -2.57, 33.58], [-6.08, -2.57, 43.4], [-0.29, -0.07, 41.44], [-6.08, -2.57, 39.48], [-0.29, -0.07, 37.51], [-6.08, -2.57, 35.55], [-0.29, -0.07, 33.58], [-6.08, -0.07, 43.4], [-6.81, -1.32, 41.44], [-6.08, -0.07, 39.48], [-6.81, -1.32, 37.51], [-6.08, -0.07, 35.55], [-6.81, -1.32, 33.58], [-1.74, -0.07, 43.4], [-2.46, -1.32, 41.44], [-1.74, -0.07, 39.48], [-2.46, -1.32, 37.51], [-1.74, -0.07, 35.55], [-2.46, -1.32, 33.58], [-1.74, 2.44, 43.4], [-2.46, 1.19, 41.44], [-1.74, 2.44, 39.48], [-2.46, 1.19, 37.51], [-1.74, 2.44, 35.55], [-2.46, 1.19, 33.58], [-3.91, 1.19, 43.4], [-4.64, -0.07, 41.44], [-3.91, 1.19, 39.48], [-4.64, -0.07, 37.51], [-3.91, 1.19, 35.55], [-4.64, -0.07, 33.58]], "relaxed_positions_A": [[-4.37, -0.02, 7.0], [-6.52, -1.26, 9.06], [-2.18, -1.25, 9.03], [-2.16, 1.26, 10.68], [-4.36, -2.52, 10.71], [-4.34, 0.0, 12.35], [-8.69, 0.0, 12.35], [-4.34, 2.51, 14.7], [-6.52, -1.25, 14.7], [-6.52, 1.25, 17.06], [-2.17, 1.25, 17.06], [-8.69, 0.0, 18.67], [-4.34, 0.0, 18.67], [-4.34, 2.51, 20.28], [-6.52, -1.25, 20.28], [-2.17, 1.25, 22.63], [-6.52, 1.25, 22.63], [-4.36, -0.0, 24.95], [-6.51, -3.75, 24.95], [-6.54, -1.26, 26.61], [-2.17, -1.24, 26.56], [-2.19, 1.26, 28.14], [-4.35, -2.49, 28.16], [-4.35, 0.02, 30.33], [-3.91, -1.32, 43.41], [-4.64, -2.58, 41.45], [-3.91, -1.32, 39.48], [-4.64, -2.57, 37.54], [-3.91, -1.33, 35.51], [-4.63, -2.58, 33.6], [-6.09, -2.58, 43.41], [-0.29, -0.07, 41.45], [-6.09, -2.58, 39.48], [-0.29, -0.07, 37.54], [-6.09, -2.58, 35.49], [-0.3, -0.07, 33.59], [-6.09, -0.07, 43.41], [-6.81, -1.32, 41.45], [-6.09, -0.07, 39.48], [-6.81, -1.32, 37.54], [-6.09, -0.07, 35.5], [-6.81, -1.32, 33.6], [-1.74, -0.07, 43.41], [-2.47, -1.32, 41.45], [-1.74, -0.07, 39.48], [-2.47, -1.32, 37.54], [-1.74, -0.07, 35.5], [-2.47, -1.33, 33.61], [-1.74, 2.44, 43.41], [-2.47, 1.19, 41.45], [-1.74, 2.44, 39.48], [-2.47, 1.19, 37.54], [-1.74, 2.44, 35.49], [-2.47, 1.18, 33.6], [-3.91, 1.19, 43.41], [-4.64, -0.07, 41.45], [-3.91, 1.19, 39.48], [-4.64, -0.06, 37.54], [-3.91, 1.19, 35.51], [-4.64, -0.07, 33.63]], "largest_force_eV_per_A": 0.024}, "notes_on_the_results": {"warnings": ["RbNdSe₂'s bare levels, and so the dipole, are those of its partly filled plane, and may be far from a real surface's. So may the line-up, where the crystals hardly bond.", "The Fermi level has reached r²SCAN's own valence band, whose carriers hold it back, so the barriers are less sure. The edges are read just behind the relaxed atoms."]}, "run_times": ["structure search with the learned potential PET-MAD and D3 (60 atoms): 44 s on 16 vCPUs (AMD EPYC).", "r²SCAN+rVV10 potentials and edges of a bulk crystal in our DFT code (4 atoms): 5 s on 16 vCPUs (AMD EPYC).", "HSE06 band edges of a bulk crystal in our DFT code (4 atoms): 32 s on 16 vCPUs (AMD EPYC).", "r²SCAN+rVV10 relaxation of a slab in our DFT code, 3 runs (24 to 60 atoms): 34 to 245 s each on 16 vCPUs (AMD EPYC).", "r²SCAN+rVV10 single point of a slab in our DFT code, 3 runs (24 to 60 atoms): 53 to 397 s each on 16 vCPUs (AMD EPYC)."]}